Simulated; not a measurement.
{"series": "Adsorption of the hydrides of C, N, O and F on fluorinated monoclinic HfO₂(-111), with 18.3 F per nm², beyond DFT", "what_changes": "the element", "about": "These values are gathered from the members' own records, and the series may have further members that aren't given here. A pair of members is compared in the methods that have both. The methods disagree on it if two put it in opposite orders, each by more than any stated margin, and it's otherwise too close to tell if one is within that margin. Signs are counted likewise. A percentage is null where the mean size is within the margin. Agreement between methods doesn't show that they're right.", "quantities": [{"quantity": "adsorption energy, in eV", "methods_and_checks": ["Plane-wave PAW DFT, with one adsorbate in a periodic slab's cell. A learned potential proposed the poses, r²SCAN+rVV10 relaxed the best, and the other functionals took its lowest structure, which they relaxed again on metals and left as it was elsewhere, so another form may be lower in them. Each value is for the lowest structure found in which the adsorbate stays whole, counted from the clean slab and the free adsorbate, and is negative for binding. A member that reacted in every start, or in effect in its lowest structure, is missing. Reactions weren't searched for and no barrier was calculated, so a member with no remark on a lower product may be only metastable too. Members can also differ in their cell, as each one's coverage shows, and unlike surfaces in their slab's thickness and in how fully they're ended. The methods beyond DFT are single points on r²SCAN+rVV10's structures. The RPA takes the whole slab and PBEsol's orbitals, and rSE adds renormalised single excitations. A CCSD(T)-corrected value is RPA+rSE's on the slab, or failing that r²SCAN+rVV10's, plus CCSD(T)'s difference from it on a capped cluster."], "members": [{"member": "CH4", "note": "0.8 per nm²; no bond to the surface; counted from a metastable form of the clean slab; in r²SCAN+rVV10 its class is unchecked against measurements; in RPA+rSE its class is unchecked against measurements", "RPA+rSE": -0.17, "RPA": -0.12, "r²SCAN+rVV10": -0.19, "rev-vdW-DF2": -0.13, "RPBE-D3": -0.17, "HSE06-D3": -0.2, "ωB97M-V": -0.2}, {"member": "NH3", "note": "0.8 per nm²; N bonded to the surface's Hf at 2.36 Å, hydrogen-bonded, with 1 Hf–F bond of the slab opened; counted from a metastable form of the clean slab; in r²SCAN+rVV10 its class is unchecked against measurements; in RPA+rSE its class is unchecked against measurements", "RPA+rSE": -1.38, "RPA": -1.37, "r²SCAN+rVV10": -1.42, "rev-vdW-DF2": -1.23, "RPBE-D3": -1.08, "HSE06-D3": -1.43, "ωB97M-V": -1.42}, {"member": "H2O", "note": "0.8 per nm²; O bonded to the surface's Hf at 2.27 Å, hydrogen-bonded, with 1 Hf–F bond of the slab opened; counted from a metastable form of the clean slab; in r²SCAN+rVV10 its class is unchecked against measurements; in RPA+rSE its class is unchecked against measurements", "RPA+rSE": -1.11, "RPA": -1.07, "r²SCAN+rVV10": -1.18, "rev-vdW-DF2": -0.97, "RPBE-D3": -0.72, "HSE06-D3": -1.12, "ωB97M-V": -1.15}, {"member": "HF", "note": "0.8 per nm²; F bonded to the surface's Hf at 2.25 Å, hydrogen-bonded, with 1 Hf–F bond of the slab opened; counted from a metastable form of the clean slab; in r²SCAN+rVV10 its class is unchecked against measurements; in RPA+rSE its class is unchecked against measurements", "RPA+rSE": -0.74, "RPA": -0.64, "r²SCAN+rVV10": -0.82, "rev-vdW-DF2": -0.62, "RPBE-D3": -0.36, "HSE06-D3": -0.71, "ωB97M-V": -0.73}], "agreement": {"margin": 0.05, "all methods": {"on_each_member's_sign": {"agree": 4, "disagree": 0}, "on_each_pair's_order": {"agree": 6, "disagree": 0}}, "RPA against RPA+rSE": {"on_each_member's_sign": {"agree": 4, "disagree": 0}, "on_each_pair's_order": {"agree": 6, "disagree": 0}, "mean_difference": 0.05, "mean_absolute_difference_as_percent_of_the_mean_size": 5.9, "mean_absolute_difference_in_changes_between_members_as_percent_of_their_mean_size": 7.0}, "r²SCAN+rVV10 against RPA+rSE": {"on_each_member's_sign": {"agree": 4, "disagree": 0}, "on_each_pair's_order": {"agree": 6, "disagree": 0}, "mean_difference": -0.0525, "mean_absolute_difference_as_percent_of_the_mean_size": 6.2, "mean_absolute_difference_in_changes_between_members_as_percent_of_their_mean_size": 5.2}, "rev-vdW-DF2 against RPA+rSE": {"on_each_member's_sign": {"agree": 4, "disagree": 0}, "on_each_pair's_order": {"agree": 6, "disagree": 0}, "mean_difference": 0.113, "mean_absolute_difference_as_percent_of_the_mean_size": 13.2, "mean_absolute_difference_in_changes_between_members_as_percent_of_their_mean_size": 8.7}, "RPBE-D3 against RPA+rSE": {"on_each_member's_sign": {"agree": 4, "disagree": 0}, "on_each_pair's_order": {"agree": 6, "disagree": 0}, "mean_difference": 0.267, "mean_absolute_difference_as_percent_of_the_mean_size": 31.5, "mean_absolute_difference_in_changes_between_members_as_percent_of_their_mean_size": 31.3}, "HSE06-D3 against RPA+rSE": {"on_each_member's_sign": {"agree": 4, "disagree": 0}, "on_each_pair's_order": {"agree": 6, "disagree": 0}, "mean_difference": -0.015, "mean_absolute_difference_as_percent_of_the_mean_size": 3.5, "mean_absolute_difference_in_changes_between_members_as_percent_of_their_mean_size": 6.5}, "ωB97M-V against RPA+rSE": {"on_each_member's_sign": {"agree": 4, "disagree": 0}, "on_each_pair's_order": {"agree": 6, "disagree": 0}, "mean_difference": -0.025, "mean_absolute_difference_as_percent_of_the_mean_size": 3.5, "mean_absolute_difference_in_changes_between_members_as_percent_of_their_mean_size": 4.0}}}]}